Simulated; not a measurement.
{"material": "P-6m2 MoP(10-10) on I-42d AgGaSe₂(110)", "family": "metals on semiconductors and insulators", "design": {"substrate": "AgGaSe2", "film": "MoP", "fit": 1}, "method": "One abrupt interface between two stoichiometric slabs in vacuum, at 0 K, with the film strained to the substrate. Indices are on the axes of each space group's standard setting. Each crystal was relaxed beforehand in r²SCAN+rVV10 in VASP. The learned potential PET-MAD ranked its faces and endings, and with D3 chose the arrangement, and but for magnetic metals and some other magnets set the film's thinning and inner displacements and each slab's far face, which DFT holds as they are. r²SCAN+rVV10 in our DFT code (PAW, 480 eV, dipole correction) relaxed up to 6 Å on each side of the interface, and the same atoms of each slab alone, for up to three pairs of endings. The values are those of the pair with the highest work of separation less the cost of its two cuts, which is the potential's less what the bare slabs gain in DFT. Band edges are those of the unstrained bulk crystals in HSE06, plus any spin–orbit shift from r²SCAN in VASP, lined up by the atoms' potentials in each slab's middle, and followed to the interface along any field there.", "check_against_measurements": {"summary": "The barriers were compared with published measurements on 249 pairs, whatever face was measured and with a pair's two barriers related by its measured gap, and were 0.45 eV off for electrons and 0.53 for holes (root mean square), with the largest misses on wide gaps. Their differences between two substrates under one metal beat predicting none, though for electrons only narrowly without the gaps of over 5 eV, but those between two metals on one substrate didn't: they were 0.44 eV off against 0.38, though 70% of those measured at 0.2 eV or more had the right sign. The works were compared with those of 62 pairs, mostly from liquid drops on ceramics or glass and then raised by 28% (the median by which the solid metals' calculated surface energies exceed their liquids' measured surface tensions), and were 0.76 J/m² too high on average, most of all on nitrides, SiC and diamond, and their differences were worse than predicting none (1.04 against 0.54 J/m²). The dipole is unchecked. Where two metals' barriers were calculated to differ by 0.65 eV or more, the measured difference was typically a third of that, so a ranking of metals is the calculation's, and may not hold in real contacts. The 25 electron barriers that were calculated at 0.6 eV or less, with 1.5 eV or more for holes, were 0.5 eV too low on average. About a fifth of the library was added after this comparison: most of its magnets, ordered alloys and semimetals, every crystal of over 24 atoms, and those with Pr, Nd or a noble gas. Eleven electron barriers with those metals, seven of them Cr's, were then 0.77 eV off, or 0.43 without Cr on BN, which was 2.2 eV too low. Three more were stopped unfinished.", "properties": {"electron barrier": {"bar": "missed, with an error in a change of substrate of 0.63 eV, against a bar of 0.40 and 1.31 for predicting no change", "least_change_taken_as_resolved": "0.65 eV"}, "hole barrier": {"bar": "missed, with an error in a change of substrate of 0.80 eV, against a bar of 0.40 and 1.71 for predicting no change", "least_change_taken_as_resolved": "0.8 eV"}}, "failed": {"a barrier's change between two metals on one substrate": "an error of 0.44 eV, against a bar of 0.40 and 0.38 for predicting no change", "work of separation": "an error in a change of 1.04 J/m², against a bar of 0.45 and 0.54 for predicting no change"}}, "known_limit": "Against measurements of liquid metals on crystals with a gap, this method's works of separation did worse than predicting no change. They are those of ideal, clean faces, and can be many times the measured ones, above all on diamond, SiC and nitrides. Our DFT code often warns that a k-mesh, which is shifted off Γ, lacks the crystal's symmetry. For 107 bulk crystals with that warning, the HSE06 gaps were within 0.1 eV of VASP's. Its effect on the slabs is untested.", "warnings": ["Nothing tests how far the two crystals would react in time, or whether this interface could be grown. Other faces, endings or oxygen contents can give very different values."], "caution": "Some of these results are doubtful; see the notes after them.", "substrate": {"formula": "AgGaSe2", "space_group": "I-42d", "lattice_lengths_A": [5.982, 5.982, 10.955], "face": "(110)", "cells_in_the_ending": 1, "outer_planes_before_relaxing": "AgGaSe₂, AgGaSe₂ at 2.2 Å", "on_the_relaxed_bare_face": "each element's outermost atom lies at a depth of 0.0 Å for Se, 1.1 Å for Ag and 1.1 Å for Ga", "hse06_gap_eV": 1.39, "r2scan_rvv10_gap_without_spin_orbit_coupling_eV": 0.83, "spin_orbit_coupling_included": true, "bare_ionisation_energy_eV": 5.96, "bare_electron_affinity_eV": 4.57}, "film": {"formula": "MoP", "space_group": "P-6m2", "lattice_lengths_A": [3.229, 3.229, 3.18], "face": "(10-10)", "cells_in_the_ending": 1, "outer_planes_before_relaxing": "P, Mo at 0.9 Å, P at 2.8 Å", "on_the_relaxed_bare_face": "each element's outermost atom lies at a depth of 0.0 Å for P and 1.0 Å for Mo", "note": "The lattice lengths are the unstrained crystal's, and the bare levels the strained film's.", "bare_work_function_eV": 5.4}, "fit": "9 cells of MoP(10-10) on 2 of AgGaSe₂(110), with [1-21-6] along [1-11], in 92.7 Å² and 178 atoms; the film is strained by +3.9% and −3.5% in the plane and +0.6% along its normal", "values": {"electron_barrier_eV": 0.26, "hole_barrier_eV": 1.12, "work_of_separation_J_per_m2": 0.57, "shortest_distance_across_A": 2.3, "interface_dipole_eV": 0.57}, "standard_errors": {"electron_barrier_eV": 0.2, "hole_barrier_eV": 0.2, "interface_dipole_eV": 0.2}, "definitions": {"electron_barrier_eV": "The substrate's conduction edge less the Fermi level.", "hole_barrier_eV": "The Fermi level less the substrate's valence edge.", "work_of_separation_J_per_m2": "The energy to part the interface into two relaxed slabs, with the film still strained.", "shortest_distance_across_A": "The shortest distance between an atom of the substrate and one of the film.", "interface_dipole_eV": "How far joining raises the film's levels against the substrate's, from where a common vacuum level puts them.", "standard_errors": "Rough allowances for tied endings, a field in a slab, charge in r²SCAN's bands or a semimetal's gap on the k-mesh. They aren't statistical, and leave out the method's own error."}, "search": ["the learned potential PET-MAD, with D3's dispersion, relaxed 32 placings, and has a work of separation of 0.97 J/m² for this one", "AgGaSe₂ ends, before relaxing and in one cell of its face, in AgGaSe₂, AgGaSe₂ at 2.2 Å", "MoP ends, before relaxing and in one cell of its face, in P, Mo at 0.9 Å, P at 2.8 Å"], "other_endings": [], "bonding": "shortest distance across 2.30 Å (P–Se, the film's atom first); contacts within 1.17 times their covalent radii and 0.7 Å of both atoms' shortest: P–Se 3.2 per nm² at 2.30–2.39 Å, P–Ga 2.2 per nm² at 2.35–2.54 Å, P–Ag 3.2 per nm² at 2.48–2.61 Å, Mo–Ga 1.1 per nm² at 2.75 Å, Mo–Ag 2.2 per nm² at 2.96–2.98 Å", "structure": {"cell_A": [[6.92, 0.0, 0.0], [3.42, 13.391, 0.0], [0.0, 0.0, 50.4]], "symbols": "Se Ag Ga Se Se Ag Ga Se Se Ag Ga Se Se Ag Ga Se Se Ag Ga Se Se Ag Ga Se Se Ag Ga Se Se Ag Ga Se Se Ag Ga Se Se Ag Ga Se Se Ag Ga Se Se Ag Ga Se Se Ag Ga Se Se Ag Ga Se Se Ag Ga Se Se Ag Ga Se Se Ag Ga Se Se Ag Ga Se Se Ag Ga Se Se Ag Ga Se Se Ag Ga Se Se Ag Ga Se Mo P Mo P Mo P Mo P Mo P Mo P Mo P Mo P Mo P Mo P Mo P Mo P Mo P Mo P Mo P Mo P Mo P Mo P Mo P Mo P Mo P Mo P Mo P Mo P Mo P Mo P Mo P Mo P Mo P Mo P Mo P Mo P Mo P Mo P Mo P Mo P Mo P Mo P Mo P Mo P Mo P Mo P Mo P Mo P Mo P", "substrate_atoms": 88, "positions_from_the_learned_potential_A": [[2.89, 6.03, 7.31], [2.32, 3.78, 8.42], [6.45, 0.19, 8.43], [6.92, 2.49, 7.97], [6.27, 5.83, 9.88], [7.17, 13.24, 9.73], [6.02, 3.42, 9.99], [3.77, 2.53, 10.17], [7.19, 2.64, 11.97], [6.9, 0.01, 12.12], [2.58, 3.34, 12.11], [2.69, 5.75, 12.2], [3.59, 2.41, 14.09], [6.05, 3.35, 14.22], [3.46, 0.0, 14.22], [6.33, 5.96, 14.35], [2.87, 5.96, 16.2], [2.58, 3.35, 16.33], [6.92, 0.0, 16.33], [7.05, 2.41, 16.46], [6.17, 5.76, 18.32], [3.46, 0.0, 18.45], [6.05, 3.35, 18.45], [3.75, 2.61, 18.58], [7.21, 2.61, 20.43], [6.92, 0.0, 20.56], [2.58, 3.35, 20.56], [2.71, 5.76, 20.69], [3.59, 2.41, 22.54], [6.05, 3.35, 22.67], [3.46, 0.0, 22.67], [6.33, 5.96, 22.8], [2.87, 5.89, 24.62], [2.67, 3.25, 24.9], [0.04, 0.12, 24.76], [7.06, 2.53, 24.99], [5.93, 5.82, 26.95], [7.07, 13.3, 27.16], [6.0, 3.38, 27.02], [3.78, 2.54, 27.19], [7.45, 2.33, 28.72], [5.02, 13.13, 29.2], [2.89, 3.34, 29.3], [2.25, 5.67, 28.87], [8.06, 12.72, 7.31], [7.49, 10.48, 8.42], [4.7, 6.89, 8.43], [5.17, 9.19, 7.97], [4.52, 12.53, 9.88], [2.0, 6.54, 9.73], [4.27, 10.12, 9.99], [8.94, 9.23, 10.17], [5.44, 9.34, 11.97], [5.15, 6.71, 12.12], [7.75, 10.03, 12.11], [7.86, 12.45, 12.2], [8.76, 9.1, 14.09], [4.29, 10.04, 14.22], [8.63, 6.7, 14.22], [4.58, 12.66, 14.35], [8.04, 12.66, 16.2], [7.76, 10.04, 16.33], [5.17, 6.7, 16.33], [5.3, 9.1, 16.46], [4.42, 12.45, 18.32], [8.63, 6.7, 18.45], [4.29, 10.04, 18.45], [8.92, 9.31, 18.58], [5.46, 9.31, 20.43], [5.17, 6.7, 20.56], [7.76, 10.04, 20.56], [7.88, 12.45, 20.69], [8.76, 9.1, 22.54], [4.29, 10.04, 22.67], [8.63, 6.7, 22.67], [4.58, 12.66, 22.8], [8.09, 12.73, 24.69], [7.88, 10.11, 24.82], [5.15, 6.67, 24.79], [5.42, 9.06, 24.78], [4.65, 12.46, 26.59], [8.29, 6.8, 26.52], [4.39, 10.08, 26.68], [9.06, 9.24, 27.0], [5.57, 9.5, 28.61], [4.62, 6.83, 29.14], [7.87, 10.24, 28.84], [8.9, 12.44, 28.8], [6.67, 4.65, 43.09], [4.55, 3.91, 42.4], [5.9, 3.17, 40.49], [3.79, 2.43, 39.56], [6.66, 4.66, 37.68], [4.55, 3.91, 36.75], [5.9, 3.16, 34.87], [3.78, 2.42, 33.93], [5.11, 1.66, 32.08], [4.58, 3.87, 31.02], [8.19, 7.63, 43.09], [6.08, 6.89, 42.4], [7.43, 6.14, 40.49], [5.31, 5.4, 39.56], [8.19, 7.63, 37.68], [6.08, 6.89, 36.75], [7.43, 6.14, 34.87], [5.32, 5.39, 33.95], [6.66, 4.65, 32.1], [6.12, 6.87, 31.12], [2.8, 10.6, 43.09], [7.61, 9.86, 42.4], [8.96, 9.12, 40.49], [6.84, 8.38, 39.56], [2.8, 10.61, 37.68], [7.61, 9.87, 36.75], [8.96, 9.12, 34.88], [6.84, 8.37, 33.97], [8.2, 7.64, 32.14], [7.68, 9.85, 31.15], [0.91, 0.19, 43.09], [9.14, 12.84, 42.4], [3.56, 12.09, 40.49], [8.37, 11.35, 39.56], [0.91, 0.19, 37.68], [9.14, 12.84, 36.75], [3.56, 12.1, 34.88], [8.37, 11.35, 33.97], [2.85, 10.63, 32.15], [9.08, 12.83, 31.11], [2.44, 3.17, 43.09], [7.25, 2.42, 42.4], [1.67, 1.68, 40.49], [6.48, 0.94, 39.56], [2.44, 3.17, 37.68], [7.25, 2.43, 36.75], [1.67, 1.68, 34.86], [6.48, 0.94, 33.94], [0.9, 0.2, 32.08], [7.19, 2.45, 31.1], [3.97, 6.14, 43.09], [1.86, 5.4, 42.4], [3.2, 4.65, 40.49], [1.09, 3.91, 39.56], [3.97, 6.14, 37.68], [1.86, 5.4, 36.75], [3.2, 4.65, 34.87], [1.09, 3.91, 33.94], [2.43, 3.15, 32.05], [1.84, 5.43, 31.14], [5.5, 9.12, 43.09], [3.38, 8.37, 42.4], [4.73, 7.63, 40.49], [2.62, 6.89, 39.56], [5.5, 9.12, 37.68], [3.39, 8.38, 36.75], [4.74, 7.62, 34.89], [2.64, 6.88, 33.96], [4.0, 6.14, 32.1], [3.36, 8.4, 31.12], [7.03, 12.09, 43.09], [4.91, 11.35, 42.4], [6.26, 10.61, 40.49], [4.15, 9.86, 39.56], [7.03, 12.1, 37.68], [4.91, 11.35, 36.75], [6.26, 10.61, 34.88], [4.16, 9.85, 33.97], [5.51, 9.11, 32.14], [4.91, 11.37, 31.12], [5.14, 1.68, 43.09], [3.02, 0.94, 42.4], [4.37, 0.19, 40.49], [5.68, 12.84, 39.56], [5.14, 1.68, 37.68], [3.02, 0.94, 36.75], [4.37, 0.19, 34.87], [5.66, 12.85, 33.95], [7.0, 12.07, 32.14], [3.01, 0.94, 31.03]], "relaxed_positions_A": [[2.89, 6.03, 7.31], [2.32, 3.78, 8.42], [6.45, 0.19, 8.43], [6.92, 2.49, 7.97], [6.27, 5.83, 9.88], [7.17, 13.24, 9.73], [6.02, 3.42, 9.99], [3.77, 2.53, 10.17], [7.19, 2.64, 11.97], [6.9, 0.01, 12.12], [2.58, 3.34, 12.11], [2.69, 5.75, 12.2], [3.59, 2.41, 14.09], [6.05, 3.35, 14.22], [3.46, 0.0, 14.22], [6.33, 5.96, 14.35], [2.87, 5.96, 16.2], [2.58, 3.35, 16.33], [6.92, 0.0, 16.33], [7.05, 2.41, 16.46], [6.17, 5.76, 18.32], [3.46, 0.0, 18.45], [6.05, 3.35, 18.45], [3.75, 2.61, 18.58], [7.21, 2.61, 20.43], [6.92, 0.0, 20.56], [2.58, 3.35, 20.56], [2.71, 5.76, 20.69], [3.59, 2.41, 22.54], [6.05, 3.35, 22.67], [3.46, 0.0, 22.67], [6.33, 5.96, 22.8], [2.86, 5.88, 24.62], [2.63, 3.25, 24.89], [0.05, 0.08, 24.79], [7.03, 2.49, 24.98], [5.93, 5.8, 26.92], [7.12, 13.33, 27.13], [5.97, 3.36, 27.0], [3.73, 2.56, 27.19], [7.37, 2.28, 28.7], [5.06, 13.11, 29.2], [2.77, 3.32, 29.3], [2.13, 5.68, 28.86], [8.06, 12.72, 7.31], [7.49, 10.48, 8.42], [4.7, 6.89, 8.43], [5.17, 9.19, 7.97], [4.52, 12.53, 9.88], [2.0, 6.54, 9.73], [4.27, 10.12, 9.99], [8.94, 9.23, 10.17], [5.44, 9.34, 11.97], [5.15, 6.71, 12.12], [7.75, 10.03, 12.11], [7.86, 12.45, 12.2], [8.76, 9.1, 14.09], [4.29, 10.04, 14.22], [8.63, 6.7, 14.22], [4.58, 12.66, 14.35], [8.04, 12.66, 16.2], [7.76, 10.04, 16.33], [5.17, 6.7, 16.33], [5.3, 9.1, 16.46], [4.42, 12.45, 18.32], [8.63, 6.7, 18.45], [4.29, 10.04, 18.45], [8.92, 9.31, 18.58], [5.46, 9.31, 20.43], [5.17, 6.7, 20.56], [7.76, 10.04, 20.56], [7.88, 12.45, 20.69], [8.76, 9.1, 22.54], [4.29, 10.04, 22.67], [8.63, 6.7, 22.67], [4.58, 12.66, 22.8], [8.1, 12.68, 24.68], [7.89, 10.04, 24.88], [5.14, 6.68, 24.79], [5.41, 9.06, 24.77], [4.69, 12.43, 26.6], [8.25, 6.86, 26.46], [4.44, 10.05, 26.73], [9.11, 9.24, 27.06], [5.66, 9.29, 28.57], [4.61, 6.46, 29.19], [7.84, 10.25, 28.85], [8.91, 12.45, 28.83], [6.68, 4.69, 43.1], [4.57, 3.94, 42.41], [5.91, 3.2, 40.49], [3.8, 2.46, 39.57], [6.68, 4.69, 37.68], [4.57, 3.95, 36.76], [5.91, 3.19, 34.88], [3.8, 2.46, 33.95], [5.11, 1.71, 32.06], [4.62, 3.9, 30.95], [8.21, 7.66, 43.1], [6.09, 6.92, 42.41], [7.44, 6.18, 40.49], [5.33, 5.44, 39.57], [8.21, 7.67, 37.68], [6.1, 6.92, 36.76], [7.44, 6.18, 34.88], [5.33, 5.42, 33.97], [6.68, 4.7, 32.11], [6.13, 6.91, 31.1], [2.82, 10.64, 43.1], [7.62, 9.9, 42.41], [8.97, 9.15, 40.49], [6.86, 8.41, 39.57], [2.82, 10.64, 37.68], [7.62, 9.9, 36.76], [8.98, 9.15, 34.89], [6.86, 8.41, 33.98], [8.2, 7.66, 32.13], [7.69, 9.89, 31.17], [0.93, 0.22, 43.1], [9.15, 12.87, 42.41], [3.58, 12.13, 40.49], [8.39, 11.39, 39.57], [0.92, 0.23, 37.68], [9.15, 12.87, 36.76], [3.58, 12.14, 34.88], [8.39, 11.39, 33.98], [2.87, 10.65, 32.14], [9.08, 12.86, 31.1], [2.45, 3.2, 43.1], [7.26, 2.46, 42.41], [1.69, 1.71, 40.49], [6.5, 0.97, 39.57], [2.45, 3.2, 37.68], [7.26, 2.46, 36.76], [1.69, 1.72, 34.87], [6.48, 0.98, 33.93], [0.93, 0.23, 32.04], [7.17, 2.52, 31.07], [3.98, 6.18, 43.1], [1.87, 5.43, 42.41], [3.22, 4.69, 40.49], [1.1, 3.95, 39.57], [3.98, 6.18, 37.68], [1.87, 5.44, 36.76], [3.22, 4.68, 34.87], [1.1, 3.94, 33.94], [2.45, 3.19, 32.02], [1.85, 5.46, 31.14], [5.51, 9.15, 43.1], [3.4, 8.41, 42.41], [4.75, 7.66, 40.49], [2.63, 6.92, 39.57], [5.51, 9.15, 37.68], [3.4, 8.41, 36.76], [4.75, 7.66, 34.88], [2.65, 6.91, 33.97], [4.02, 6.19, 32.08], [3.37, 8.44, 31.14], [7.04, 12.13, 43.1], [4.93, 11.38, 42.41], [6.27, 10.64, 40.49], [4.16, 9.9, 39.57], [7.04, 12.13, 37.68], [4.93, 11.39, 36.76], [6.28, 10.65, 34.88], [4.17, 9.9, 34.0], [5.52, 9.16, 32.13], [4.93, 11.39, 31.11], [5.15, 1.71, 43.1], [3.04, 0.97, 42.41], [4.38, 0.23, 40.49], [5.69, 12.87, 39.57], [5.15, 1.72, 37.68], [3.04, 0.97, 36.76], [4.38, 0.23, 34.88], [5.68, 12.9, 33.96], [7.01, 12.1, 32.14], [3.04, 1.0, 30.99]], "largest_force_eV_per_A": 0.066}, "notes_on_the_results": {"warnings": ["The Fermi level has reached r²SCAN's own conduction band, whose carriers hold it back, so the barriers are less sure. The edges are read just behind the relaxed atoms.", "The joined cell has rearranged, moving an atom of Ag in AgGaSe₂ by 1.7 Å, and another search could end elsewhere."]}, "run_times": ["structure search with the learned potential PET-MAD and D3 (178 atoms): 157 s on 16 vCPUs (Intel Xeon).", "r²SCAN+rVV10 potentials and edges of a bulk crystal in our DFT code (8 atoms): 7 s on 16 vCPUs (Intel Xeon).", "HSE06 band edges of a bulk crystal in our DFT code (8 atoms): 15 s on 16 vCPUs (AMD EPYC).", "r²SCAN+rVV10 relaxation of a slab in our DFT code, 3 runs (88 to 178 atoms): 321 to 3,780 s each on 16 vCPUs (Intel Xeon).", "r²SCAN+rVV10 single point of a slab in our DFT code (178 atoms): 609 s on 60 vCPUs (Intel Xeon).", "r²SCAN+rVV10 single point of a slab in our DFT code, 2 runs (88 to 90 atoms): 247 to 583 s each on 16 vCPUs (Intel Xeon)."]}